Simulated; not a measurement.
{"reaction": "Ti(N(CH3)2)4 + CH3OH → Ti(N(CH3)2)3(CH3O) + HN(CH3)2", "what": "Protolysis in the gas: the CH3O of CH3OH takes the place of N(CH3)2 on Ti, and that leaves with its H.", "about": "One reaction of two uncharged molecules in the gas. The first is a precursor for atomic layer or chemical vapour deposition, a fragment of one or the product of its earlier exchanges, and the other a co-reactant, etchant, by-product or radical that it may meet. Such reactions run where doses overlap, and are only analogues of those on a surface. The reaction was listed by rule, so the same pair may react faster in another way, and its molecules may never have been made. Each is taken as a monomer, though some, such as BH3 and many of Al's, dimerise. Formulas show which atoms are joined, and no multiple bonds.", "method": {"program": "PySCF 2.15.1, in Gaussian basis sets with density fitting. Elements beyond Kr have scalar-relativistic core potentials, and lighter ones no relativity.", "search": "The learned potential OrbMol-v2 searched each molecule's shapes, conformers and spins. It sought the path from random guesses with the bonds half made, and by drawing the free molecules together, and followed each saddle down on both sides. Isomers of one complex are taken to interconvert freely.", "structures": "The lowest few forms of each molecule and the lowest path's saddles were relaxed in ωB97X-D3(BJ), in def2-TZVP with def2-SVP on C and H. So were that path's intermediates, and the reactants' complex and the deepest one where the potential binds them by over 34 kJ/mol, in one whole spin. That functional also gave the harmonic vibrations (by finite differences), the dipoles, the Mayer bond orders and the Hirshfeld charges, whose free atoms are spherical, spin-restricted Hartree–Fock ones.", "energies": "Single points on those structures in def2-TZVPD, with no counterpoise correction. ωB97M-V is the main method, and each molecule has the spin that is lowest in it. Open shells are unrestricted, and so is a singlet saddle, pair's complex or molecule with a partly filled d shell, where ωB97X-D3(BJ) finds that lower. Those states were tested for stability only in that functional, from which the others start. The d⁰ molecules of Cr, Ru and Os were tested too, unless a doubt says otherwise, but are taken as open shells only where all four functionals prefer that by 8 kJ/mol or more, since exact exchange favours it. Other singlet molecules are restricted and untested. r²SCAN has no exact exchange, and usually puts barriers too low. Spin–orbit coupling is left out, but for the levels of free O, OH and halogen atoms, which are from separate first-order PBE0 runs in our DFT code.", "thermal_terms": "Ideal gases at 1 bar, of rigid rotors with unscaled harmonic vibrations, each in one conformer. The entropy of modes under about 100 cm⁻¹ is damped by Grimme's formula. All the methods share these terms.", "rates": "Transition-state theory from the free reactants over each saddle, with Eckart's tunnelling. That is in series with their meeting, as hard spheres 5 Å across, and with the products' parting, by detailed balance with such a meeting (or for a single product, with its falling apart at kT/h). They're forward rates, in the limit of high pressure, with any complex in a steady state. An error of 10 kJ/mol changes one eightfold at 300 °C. The shared entropies' error can be tenfold too, and isn't in the spread."}, "known_errors": ["Against measurements on small molecules, ωB97M-V missed three of our five marks. Its reaction enthalpies are off by 7 kJ/mol on average (8%) in 27 cases with no transition metal, which passed, and by 20 (24%) in 14 with one, which missed. Its 16 rates of abstraction are off threefold on average, which passed. Its 12 other rates are off twentyfold, and their changes between like cases by 106%, which missed. The worst are its only two of transition metals: Ti(NMe2)4 with NH3 is ten million times too slow, for no known reason, and Fe(CO)4 with H2, which changes spin, 20,000 times too fast. Its 20 activation energies are off by 7 kJ/mol (42%), which missed. In that order CCSD(T), which lacks that Ti case, is off by 6%, 16%, elevenfold, eightfold and 21%. Four more cases have no calculated rate. Nearly all the rates are of silanes and germanes, and none is of Mo, W, Ru, Rh or Ir, nor of an exchange between centres, a silylation, an addition to an oxo or a transfer of O.", "In 47 random cases with a rate, most of them small, a separate search from other random starts gave one over ten times higher in 1 (2%), by 300,000 times, and over ten times lower in 2.", "DFT refines only the potential's lowest saddle for a stage, unless that fails. "], "molecules": {"Ti(N(CH3)2)4": {"spin": "singlet", "reacting_bonds": ["Ti–N 1.90 Å, order 0.96"], "dipole_D": 0.0, "symmetry_number": 2}, "CH3OH": {"spin": "singlet", "reacting_bonds": ["H–O 0.96 Å, order 0.98"], "dipole_D": 1.78, "symmetry_number": 1}, "Ti(N(CH3)2)3(CH3O)": {"spin": "singlet", "reacting_bonds": ["Ti–O 1.82 Å, order 0.89"], "dipole_D": 0.8, "symmetry_number": 1}, "HN(CH3)2": {"spin": "singlet", "reacting_bonds": ["H–N 1.01 Å, order 0.98"], "dipole_D": 1.07, "symmetry_number": 1}}, "reaction_enthalpy_at_298_K_kJ_mol": {"ωB97M-V": -61.8, "PW6B95-D3(BJ)": -61.4, "PBE0-D3(BJ)": -59.3, "r²SCAN-D4": -64.4, "range": "5.1 kJ/mol, 8% of their mean size", "signs": "agree"}, "of_which_zero_point_kJ_mol": 3.0, "reaction_entropy_at_298_K_J_mol_K": 27.3, "ωB97M-V_reaction_free_energy_at_1_bar_kJ_mol": {"100 °C": -71.7, "200 °C": -73.8, "300 °C": -75.8, "400 °C": -77.6}, "paths": [{"whole_spin": "singlet", "tries": 224, "path": "The lowest found. A lower one may exist.", "stages": [{"saddle_between": "the reactants' complex and the products' complex, by descents on the potential, whose saddle is like this one", "imaginary_mode_cm-1": "530i", "enthalpy_over_the_free_reactants_at_298_K_kJ_mol": {"ωB97M-V": -7.1, "PW6B95-D3(BJ)": -4.9, "PBE0-D3(BJ)": -9.6, "r²SCAN-D4": -16.5, "range": "11.6 kJ/mol, 122% of their mean size", "signs": "agree"}, "of_which_zero_point_kJ_mol": 0.2, "entropy_at_298_K_J_mol_K": -186.0, "parting": ["Ti–N 2.10 Å, order 0.69", "H–O 1.10 Å, order 0.63"], "forming": ["Ti–O 2.22 Å, order 0.41", "H–N 1.42 Å, order 0.27"], "charge_on_the_first_reactants_atoms_e": -0.01, "structure_Å": "Ti 0.00 0.00 0.00; C 0.03 0.50 2.85; H 0.08 -0.59 2.77; H 0.97 0.86 3.33; H -0.80 0.75 3.55; N -0.18 1.10 1.55; C -0.34 2.54 1.64; H -1.18 2.81 2.30; H -0.53 2.96 0.65; H 0.57 3.02 2.06; C 2.37 -1.54 1.13; H 1.72 -2.39 0.88; H 2.25 -1.33 2.21; H 3.42 -1.86 0.97; N 2.04 -0.39 0.30; C 2.86 0.76 0.61; H 2.58 1.63 0.00; H 2.76 1.07 1.67; H 3.94 0.55 0.43; C -1.15 -2.73 0.05; H -0.26 -2.88 -0.58; H -2.04 -3.05 -0.54; H -1.08 -3.40 0.93; N -1.26 -1.34 0.45; C -2.45 -1.11 1.25; H -2.51 -0.06 1.56; H -2.45 -1.74 2.17; H -3.37 -1.35 0.69; C -2.06 1.59 -1.43; H -2.69 0.92 -0.83; H -2.28 2.63 -1.12; H -2.36 1.49 -2.49; N -0.66 1.26 -1.24; C 0.24 2.11 -1.98; H 0.15 3.17 -1.69; H 1.29 1.81 -1.81; H 0.06 2.05 -3.07; C 0.94 -0.96 -3.04; H 1.17 -1.90 -3.57; H 1.69 -0.21 -3.33; H -0.05 -0.61 -3.37; O 0.92 -1.17 -1.64; H 1.77 -0.86 -1.02"}], "lowest_complexes_found": [{"what": "the products' complex", "enthalpy_over_the_free_reactants_at_298_K_kJ_mol": {"ωB97M-V": -101.9, "PW6B95-D3(BJ)": -98.6, "PBE0-D3(BJ)": -93.4, "r²SCAN-D4": -100.7, "range": "8.5 kJ/mol, 9% of their mean size", "signs": "agree"}, "entropy_at_298_K_J_mol_K": -174.4, "parting": ["Ti–N 2.42 Å, order 0.27", "H–O 2.71 Å, order 0.00"], "forming": ["Ti–O 1.85 Å, order 0.93", "H–N 1.01 Å, order 0.94"], "charge_on_the_first_reactants_atoms_e": 0.1}]}], "rates": {"°C": [100, 200, 300, 400], "log10_rate_constant_cm3_per_molecule_and_s": {"ωB97M-V": [-15.1, -15.0, -15.0, -14.9], "PW6B95-D3(BJ)": [-15.4, -15.3, -15.2, -15.1], "PBE0-D3(BJ)": [-14.7, -14.8, -14.7, -14.7], "r²SCAN-D4": [-13.8, -14.0, -14.1, -14.2], "range": [1.6, 1.3, 1.1, 0.9]}, "ωB97M-V_log10_chance_per_collision": [-5.7, -5.7, -5.7, -5.6], "ωB97M-V_limited_at_300_°C_by": "a saddle", "ωB97M-V_tunnelling_factor_at_the_highest_saddle": [1.0, 1.0, 1.0, 1.0]}, "doubts": ["Some of these results are doubtful; see the notes after them."], "notes_on_the_results": {"doubts": ["Its highest saddle lies below the free reactants in electronic energy, where transition-state theory overstates the rate. No barrier was sought on the way into the complex before it."]}, "run_times": ["search over shapes, conformers and spins, with the learned potential OrbMol-v2, 2 runs (33 to 37 atoms): 112 to 187 s each on 16 vCPUs (AMD EPYC, Intel Xeon).", "ωB97X-D3(BJ) relaxations and vibrations, and single points in four functionals, in PySCF, 2 runs (33 to 37 atoms): 2,692 to 5,897 s each on 16 vCPUs (AMD EPYC, Intel Xeon).", "search over shapes, conformers and spins, with the learned potential OrbMol-v2, 2 runs (6 to 10 atoms): 12 to 25 s each on 4 vCPUs (AMD EPYC).", "ωB97X-D3(BJ) relaxations and vibrations, and single points in four functionals, in PySCF, 2 runs (6 to 10 atoms): 31 to 95 s each on 4 vCPUs (AMD EPYC).", "search for a reaction's path, with the learned potential OrbMol-v2 (43 atoms): 3,410 s on 16 vCPUs (AMD EPYC).", "ωB97X-D3(BJ) saddle search and vibrations, and single points in four functionals, in PySCF (43 atoms): 8,315 s on 32 vCPUs (AMD EPYC).", "ωB97X-D3(BJ) relaxation of a complex, its vibrations, and single points in four functionals, in PySCF (43 atoms): 8,283 s on 32 vCPUs (AMD EPYC).", "search for a reaction's path, with the learned potential OrbMol-v2 (43 atoms): 2,600 s on 32 vCPUs (AMD EPYC)."]}